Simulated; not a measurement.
{"material": "P4/nmm BiOBr(001) on I-42m Cu₂CdSiTe₄(001)", "family": "junctions of semiconductors and insulators", "design": {"substrate": "Cu2CdSiTe4", "film": "BiOBr", "fit": 1}, "method": "One abrupt interface between two stoichiometric slabs in vacuum, at 0 K, with the film strained to the substrate. Indices are on the axes of each space group's standard setting. Each crystal was relaxed beforehand in r²SCAN+rVV10 in VASP. The learned potential PET-MAD ranked its faces and endings, and with D3 chose the arrangement, and but for magnetic metals and some other magnets set the film's thinning and inner displacements and each slab's far face, which DFT holds as they are. r²SCAN+rVV10 in our DFT code (PAW, 480 eV, dipole correction) relaxed up to 6 Å on each side of the interface, and the same atoms of each slab alone, for up to three pairs of endings. The values are those of the pair with the highest work of separation less the cost of its two cuts, which is the potential's less what the bare slabs gain in DFT. Band edges are those of the unstrained bulk crystals in HSE06, plus any spin–orbit shift, lined up by the atoms' potentials in each slab's middle, and followed to the interface along any field there. The spin–orbit shifts of BiOBr are HSE06's own, on that build. They're how far the whole zone's edges move, against the mean potential, when the coupling is turned on. The spin–orbit shifts of Cu₂CdSiTe₄ are from r²SCAN in VASP.", "check_against_measurements": {"summary": "The valence offsets were compared with published measurements on 103 pairs, whatever face was measured, and the conduction offsets on 40, many of them derived from measured gaps. They were 0.91 and 0.93 eV off (root mean square). Half of the valence offsets were within 0.38 eV, but 19 missed by over 1 eV, and the worst by 3.9 eV. Sorted afterwards, those with a face that is said to be made neutral by a partly filled plane, or with a warning of a field, did no better than predicting no change, and those with a gap of over 6 eV were about 1.2 eV off. The work and the dipole are unchecked. About a fifth of the library was added after this comparison: most of its magnets, ordered alloys and semimetals, every crystal of over 24 atoms, and those with Pr, Nd or a noble gas.", "properties": {"valence offset": {"bar": "missed, with a mean error in a change of 0.92 eV, against a bar of 0.35 and 1.76 for predicting no change", "least_change_taken_as_resolved": "0.95 eV"}, "conduction offset": {"bar": "missed, with a mean error in a change of 0.70 eV, against a bar of 0.35 and 1.42 for predicting no change", "least_change_taken_as_resolved": "0.95 eV"}}}, "known_limit": "Our DFT code often warns that a k-mesh, which is shifted off Γ, lacks the crystal's symmetry. For 107 bulk crystals with that warning, the HSE06 gaps were within 0.1 eV of VASP's. Its effect on the slabs is untested.", "warnings": ["Nothing tests how far the two crystals would react in time, or whether this interface could be grown. Other faces, endings or oxygen contents can give very different values."], "caution": "Some of these results are doubtful; see the notes after them.", "substrate": {"formula": "Cu2CdSiTe4", "space_group": "I-42m", "lattice_lengths_A": [6.119, 6.119, 11.788], "face": "(001)", "cells_in_the_ending": 1, "outer_planes_before_relaxing": "Cu, Te₂ at 1.4 Å, CdSi at 2.9 Å (the cut goes through a plane of Cu₂, and leaves it partly filled, with Cu)", "on_the_relaxed_bare_face": "each element's outermost atom lies at a depth of 0.0 Å for Cu, 0.0 Å for Te, 1.6 Å for Cd and 1.7 Å for Si", "hse06_gap_eV": 1.14, "r2scan_rvv10_gap_without_spin_orbit_coupling_eV": 0.75, "spin_orbit_coupling_included": true, "bare_ionisation_energy_eV": 4.86, "bare_electron_affinity_eV": 3.72}, "film": {"formula": "BiOBr", "space_group": "P4/nmm", "lattice_lengths_A": [3.926, 3.926, 8.146], "face": "(001)", "cells_in_the_ending": 1, "outer_planes_before_relaxing": "Br, Bi at 1.5 Å, O₂ at 2.8 Å", "on_the_relaxed_bare_face": "each element's outermost atom lies at a depth of 0.0 Å for Br, 1.6 Å for Bi and 2.9 Å for O", "note": "The lattice lengths are the unstrained crystal's, and the bare levels the strained film's.", "hse06_gap_eV": 2.68, "r2scan_rvv10_gap_without_spin_orbit_coupling_eV": 2.52, "spin_orbit_coupling_included": true, "bare_ionisation_energy_eV": 7.76, "bare_electron_affinity_eV": 5.08}, "fit": "5 cells of BiOBr(001) on 2 of Cu₂CdSiTe₄(001), with [2-10] along [110], in 74.9 Å² and 154 atoms; the film is strained by −1.4% and −1.4% in the plane and +2.4% along its normal", "values": {"valence_offset_eV": null, "conduction_offset_eV": null, "work_of_separation_J_per_m2": 0.21, "shortest_distance_across_A": 3.17, "interface_dipole_eV": null, "alignment": null}, "standard_errors": {"valence_offset_eV": null, "conduction_offset_eV": null, "interface_dipole_eV": null}, "definitions": {"valence_offset_eV": "The film's valence edge less the substrate's.", "conduction_offset_eV": "The film's conduction edge less the substrate's.", "work_of_separation_J_per_m2": "The energy to part the interface into two relaxed slabs, with the film still strained.", "shortest_distance_across_A": "The shortest distance between an atom of the substrate and one of the film.", "interface_dipole_eV": "How far joining raises the film's levels against the substrate's, from where a common vacuum level puts them.", "standard_errors": "Rough allowances for tied endings, a field in a slab, charge in r²SCAN's bands or a semimetal's gap on the k-mesh. They aren't statistical, and leave out the method's own error."}, "search": ["the learned potential PET-MAD, with D3's dispersion, relaxed 32 placings, and has a work of separation of 0.29 J/m² for this one", "Cu₂CdSiTe₄ ends, before relaxing and in one cell of its face, in Cu, Te₂ at 1.4 Å, CdSi at 2.9 Å (the cut goes through a plane of Cu₂, and leaves it partly filled, with Cu)", "BiOBr ends, before relaxing and in one cell of its face, in Br, Bi at 1.5 Å, O₂ at 2.8 Å"], "other_endings": [], "bonding": "shortest distance across 3.17 Å (Br–Cu, the film's atom first); contacts within 1.17 times their covalent radii and 0.7 Å of both atoms' shortest: none", "structure": {"cell_A": [[6.119, 6.119, 0.0], [-6.119, 6.119, 0.0], [0.0, 0.0, 60.48]], "symbols": "Cu Te Te Cd Si Te Te Cu Cu Te Te Cd Si Te Te Cu Cu Te Te Cd Si Te Te Cu Cu Te Te Cd Si Te Te Cu Cu Te Te Cd Si Te Te Cu Cu Te Te Cd Si Te Te Cu Cu Te Te Cd Si Te Te Cu Cu Te Te Cd Si Te Te Cu Br Bi O O Bi Br Br Bi O O Bi Br Br Bi O O Bi Br Br Bi O O Bi Br Br Bi O O Bi Br Br Bi O O Bi Br Br Bi O O Bi Br Br Bi O O Bi Br Br Bi O O Bi Br Br Bi O O Bi Br Br Bi O O Bi Br Br Bi O O Bi Br Br Bi O O Bi Br Br Bi O O Bi Br Br Bi O O Bi Br", "substrate_atoms": 64, "positions_from_the_learned_potential_A": [[3.05, 6.15, 7.0], [1.2, 4.6, 7.01], [-1.18, 7.66, 7.01], [3.05, 3.06, 8.55], [6.12, 6.12, 8.64], [4.69, 4.71, 10.21], [-4.7, 7.52, 10.21], [-0.0, 9.18, 11.56], [3.06, 6.12, 11.56], [-1.65, 7.77, 12.92], [1.65, 4.46, 12.92], [6.12, 6.12, 14.51], [3.06, 3.06, 14.51], [1.65, 1.65, 16.1], [4.46, 4.46, 16.1], [3.06, 6.12, 17.46], [-0.0, 9.18, 17.46], [1.4, 4.71, 18.81], [-1.4, 7.52, 18.81], [3.06, 3.06, 20.4], [6.12, 6.12, 20.4], [4.71, 4.71, 21.99], [1.4, 1.4, 21.99], [-0.0, 9.18, 23.35], [3.06, 6.12, 23.35], [-1.64, 7.78, 24.71], [1.64, 4.46, 24.72], [6.12, 6.12, 26.41], [-3.06, 9.17, 26.31], [-4.23, 7.6, 27.91], [4.23, 4.63, 27.92], [-0.15, 2.75, 28.52], [-3.06, 6.15, 7.0], [1.2, 10.72, 7.01], [-1.18, 1.54, 7.01], [3.05, 9.17, 8.55], [-0.0, 6.12, 8.64], [-1.43, 4.71, 10.21], [1.42, 7.52, 10.21], [-0.0, 3.06, 11.56], [-3.06, 6.12, 11.56], [4.46, 7.77, 12.92], [1.65, 10.58, 12.92], [-0.0, 6.12, 14.51], [3.06, 9.18, 14.51], [1.65, 7.77, 16.1], [-1.65, 4.46, 16.1], [-3.06, 6.12, 17.46], [-0.0, 3.06, 17.46], [1.4, 10.83, 18.81], [4.71, 7.52, 18.81], [3.06, 9.18, 20.4], [-0.0, 6.12, 20.4], [-1.4, 4.71, 21.99], [1.4, 7.52, 21.99], [-0.0, 3.06, 23.35], [-3.06, 6.12, 23.35], [-1.62, 1.63, 24.67], [1.63, 10.61, 24.68], [0.0, 6.12, 26.38], [3.06, 9.17, 26.21], [1.8, 7.75, 27.85], [-1.79, 4.48, 27.84], [0.15, 9.47, 28.51], [-0.61, 7.93, 53.48], [0.61, 10.37, 51.86], [1.23, 8.54, 50.6], [-1.22, 9.76, 50.6], [-0.61, 7.92, 49.34], [0.61, 10.38, 47.77], [-0.61, 7.93, 45.14], [0.61, 10.38, 43.55], [1.23, 8.54, 42.28], [-1.22, 9.76, 42.28], [-0.61, 7.93, 41.01], [0.61, 10.38, 39.43], [-0.61, 7.93, 36.79], [0.61, 10.39, 35.25], [1.23, 8.55, 33.98], [-1.22, 9.78, 33.98], [-0.62, 7.92, 32.74], [0.64, 10.35, 30.92], [4.29, 5.48, 53.48], [-0.61, 1.8, 51.86], [0.0, 12.21, 50.6], [3.67, 7.31, 50.6], [4.29, 5.48, 49.34], [-0.61, 1.81, 47.77], [4.29, 5.48, 45.14], [-0.61, 1.81, 43.55], [0.0, 12.21, 42.28], [3.67, 7.32, 42.28], [4.29, 5.48, 41.01], [-0.61, 1.81, 39.43], [4.29, 5.48, 36.79], [-0.61, 1.8, 35.25], [0.0, 12.22, 33.96], [3.68, 7.32, 33.96], [4.26, 5.47, 32.73], [-0.64, 1.85, 30.92], [-4.28, 6.7, 53.48], [-3.06, 9.15, 51.86], [-2.45, 7.31, 50.6], [1.23, 2.42, 50.6], [-4.28, 6.7, 49.34], [-3.06, 9.15, 47.77], [-4.28, 6.71, 45.14], [-3.06, 9.15, 43.55], [-2.45, 7.32, 42.28], [1.23, 2.42, 42.28], [-4.28, 6.7, 41.01], [-3.06, 9.15, 39.43], [-4.28, 6.71, 36.79], [-3.06, 9.16, 35.27], [-2.45, 7.32, 33.99], [1.22, 2.42, 33.98], [-4.27, 6.73, 32.73], [-3.06, 9.15, 31.17], [0.62, 4.25, 53.48], [1.84, 6.7, 51.86], [2.45, 4.87, 50.6], [0.0, 6.09, 50.6], [0.62, 4.25, 49.34], [1.84, 6.7, 47.77], [0.62, 4.26, 45.14], [1.84, 6.7, 43.55], [2.45, 4.87, 42.28], [0.0, 6.09, 42.28], [0.62, 4.26, 41.01], [1.84, 6.7, 39.43], [0.62, 4.26, 36.79], [1.84, 6.72, 35.27], [2.45, 4.88, 33.99], [0.0, 6.1, 34.0], [0.62, 4.28, 32.74], [1.82, 6.64, 31.16], [3.06, 9.15, 53.48], [-1.84, 5.47, 51.86], [-1.22, 3.64, 50.6], [-3.67, 4.87, 50.6], [3.06, 9.15, 49.34], [-1.84, 5.48, 47.77], [3.06, 9.15, 45.14], [-1.83, 5.48, 43.55], [-1.22, 3.64, 42.28], [-3.67, 4.87, 42.28], [3.06, 9.15, 41.01], [-1.84, 5.48, 39.43], [3.06, 9.15, 36.79], [-1.84, 5.48, 35.27], [-1.23, 3.64, 33.98], [-3.68, 4.87, 33.97], [3.06, 9.16, 32.74], [-1.82, 5.55, 31.16]], "relaxed_positions_A": [[3.05, 6.15, 7.0], [1.2, 4.6, 7.01], [-1.18, 7.66, 7.01], [3.05, 3.06, 8.55], [6.12, 6.12, 8.64], [4.69, 4.71, 10.21], [-4.7, 7.52, 10.21], [0.0, 9.18, 11.56], [3.06, 6.12, 11.56], [-1.65, 7.77, 12.92], [1.65, 4.46, 12.92], [6.12, 6.12, 14.51], [3.06, 3.06, 14.51], [1.65, 1.65, 16.1], [4.46, 4.46, 16.1], [3.06, 6.12, 17.46], [0.0, 9.18, 17.46], [1.4, 4.71, 18.81], [-1.4, 7.52, 18.81], [3.06, 3.06, 20.4], [6.12, 6.12, 20.4], [4.71, 4.71, 21.99], [1.4, 1.4, 21.99], [0.0, 9.18, 23.35], [3.06, 6.12, 23.35], [-1.63, 7.78, 24.7], [1.64, 4.46, 24.7], [6.12, 6.12, 26.37], [-3.06, 9.18, 26.29], [-4.24, 7.6, 27.92], [4.24, 4.63, 27.92], [-0.05, 2.91, 28.19], [-3.06, 6.15, 7.0], [1.2, 10.72, 7.01], [-1.18, 1.54, 7.01], [3.05, 9.17, 8.55], [-0.0, 6.12, 8.64], [-1.43, 4.71, 10.21], [1.42, 7.52, 10.21], [0.0, 3.06, 11.56], [-3.06, 6.12, 11.56], [4.46, 7.77, 12.92], [1.65, 10.58, 12.92], [0.0, 6.12, 14.51], [3.06, 9.18, 14.51], [1.65, 7.77, 16.1], [-1.65, 4.46, 16.1], [-3.06, 6.12, 17.46], [0.0, 3.06, 17.46], [1.4, 10.83, 18.81], [4.71, 7.52, 18.81], [3.06, 9.18, 20.4], [0.0, 6.12, 20.4], [-1.4, 4.71, 21.99], [1.4, 7.52, 21.99], [0.0, 3.06, 23.35], [-3.06, 6.12, 23.35], [-1.62, 1.63, 24.67], [1.62, 10.61, 24.67], [0.0, 6.12, 26.34], [3.06, 9.18, 26.2], [1.83, 7.7, 27.86], [-1.83, 4.53, 27.85], [0.05, 9.32, 28.2], [-0.61, 7.93, 53.58], [0.61, 10.37, 51.97], [1.22, 8.54, 50.7], [-1.23, 9.76, 50.71], [-0.61, 7.93, 49.44], [0.61, 10.38, 47.88], [-0.61, 7.93, 45.24], [0.61, 10.38, 43.66], [1.22, 8.54, 42.38], [-1.22, 9.77, 42.39], [-0.61, 7.93, 41.11], [0.61, 10.38, 39.53], [-0.61, 7.93, 36.9], [0.61, 10.38, 35.32], [1.24, 8.55, 34.06], [-1.22, 9.77, 34.06], [-0.62, 7.93, 32.8], [0.64, 10.38, 31.12], [4.28, 5.48, 53.58], [-0.62, 1.81, 51.97], [-0.0, 12.21, 50.7], [3.67, 7.32, 50.71], [4.28, 5.48, 49.44], [-0.61, 1.81, 47.88], [4.28, 5.49, 45.24], [-0.61, 1.81, 43.66], [-0.0, 12.21, 42.38], [3.67, 7.32, 42.39], [4.28, 5.48, 41.11], [-0.61, 1.81, 39.53], [4.28, 5.49, 36.9], [-0.61, 1.81, 35.32], [0.0, 12.22, 34.05], [3.67, 7.32, 34.05], [4.29, 5.48, 32.79], [-0.64, 1.82, 31.12], [-4.28, 6.71, 53.58], [-3.06, 9.15, 51.97], [-2.45, 7.32, 50.7], [1.22, 2.42, 50.71], [-4.28, 6.7, 49.44], [-3.06, 9.16, 47.88], [-4.28, 6.71, 45.24], [-3.06, 9.16, 43.66], [-2.45, 7.32, 42.38], [1.22, 2.42, 42.39], [-4.28, 6.71, 41.11], [-3.06, 9.16, 39.53], [-4.28, 6.71, 36.9], [-3.06, 9.16, 35.33], [-2.45, 7.33, 34.06], [1.22, 2.42, 34.06], [-4.28, 6.72, 32.79], [-3.06, 9.16, 31.24], [0.61, 4.26, 53.58], [1.83, 6.7, 51.97], [2.45, 4.87, 50.7], [-0.0, 6.09, 50.71], [0.61, 4.26, 49.44], [1.83, 6.71, 47.88], [0.61, 4.26, 45.24], [1.83, 6.71, 43.66], [2.45, 4.87, 42.38], [0.0, 6.1, 42.39], [0.61, 4.26, 41.11], [1.83, 6.71, 39.53], [0.61, 4.26, 36.9], [1.84, 6.71, 35.32], [2.45, 4.87, 34.06], [0.0, 6.1, 34.07], [0.62, 4.26, 32.8], [1.82, 6.65, 31.25], [3.06, 9.15, 53.58], [-1.84, 5.48, 51.97], [-1.23, 3.64, 50.7], [-3.67, 4.87, 50.71], [3.06, 9.15, 49.44], [-1.84, 5.48, 47.88], [3.06, 9.16, 45.24], [-1.84, 5.48, 43.66], [-1.23, 3.65, 42.38], [-3.67, 4.87, 42.39], [3.06, 9.15, 41.11], [-1.84, 5.48, 39.53], [3.06, 9.16, 36.9], [-1.84, 5.48, 35.32], [-1.23, 3.64, 34.06], [-3.67, 4.88, 34.05], [3.06, 9.16, 32.8], [-1.82, 5.54, 31.26]], "largest_force_eV_per_A": 0.066}, "notes_on_the_results": {"warnings": ["Cu₂CdSiTe₄'s bare levels, and so the dipole, are those of its partly filled plane, and may be far from a real surface's. So may the line-up, where the crystals hardly bond.", "Alone, the slab of Cu₂CdSiTe₄ has rearranged, moving an atom of Cu by 1.3 Å, much as in the joined cell. Its bare levels are that slab's, and the work is measured against it.", "The comparison with measurements had no search of the whole zone, and took every spin–orbit shift from r²SCAN, so it doesn't test how the edges of BiOBr are found here."], "why_null": "Values of valence_offset_eV, conduction_offset_eV, interface_dipole_eV and alignment that aren't known to be sound are left out."}, "run_times": ["structure search with the learned potential PET-MAD and D3 (154 atoms): 433 s on 16 vCPUs (AMD EPYC).", "r²SCAN+rVV10 potentials and edges of a bulk crystal in our DFT code, 2 runs (6 to 8 atoms): 6 to 8 s each on 16 vCPUs (AMD EPYC).", "HSE06 band edges of a bulk crystal in our DFT code, 2 runs (6 to 8 atoms): 8 to 15 s each on 16 vCPUs (AMD EPYC).", "r²SCAN+rVV10 relaxation of a slab in our DFT code, 3 runs (64 to 154 atoms): 75 to 515 s each on 16 vCPUs (AMD EPYC, Intel Xeon).", "r²SCAN+rVV10 single point of a slab in our DFT code (154 atoms): 268 s on 60 vCPUs (Intel Xeon).", "r²SCAN+rVV10 single point of a slab in our DFT code, 2 runs (64 to 90 atoms): 81 to 201 s each on 16 vCPUs (AMD EPYC, Intel Xeon).", "HSE06 band edges of Cu₂CdSiTe₄, at listed points and over the zone, in our DFT code (8 atoms): 31 s on 16 vCPUs (Intel Xeon).", "HSE06 band edges of BiOBr, at listed points and over the zone, in our DFT code (6 atoms): 13 s on 16 vCPUs (AMD EPYC).", "HSE06 band edges of BiOBr over the zone, without and with spin–orbit coupling, each started from r²SCAN, in our DFT code (6 atoms): 175 s on 16 vCPUs (Intel Xeon)."]}